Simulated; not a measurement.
{"material": "P4₂/mnm CoF₂(100) on F-43m GaAs(110)", "family": "junctions of semiconductors and insulators", "design": {"substrate": "GaAs", "film": "CoF2", "fit": 1}, "method": "One abrupt interface between two stoichiometric slabs in vacuum, at 0 K, with the film strained to the substrate. Indices are on the axes of each space group's standard setting. Each crystal was relaxed beforehand in r²SCAN+rVV10 in VASP. The learned potential PET-MAD ranked its faces and endings, and with D3 chose the arrangement, and but for magnetic metals and some other magnets set the film's thinning and inner displacements and each slab's far face, which DFT holds as they are. r²SCAN+rVV10 in our DFT code (PAW, 480 eV, dipole correction) relaxed up to 6 Å on each side of the interface, and the same atoms of each slab alone, for up to three pairs of endings. The values are those of the pair with the highest work of separation less the cost of its two cuts, which is the potential's less what the bare slabs gain in DFT. Band edges are those of the unstrained bulk crystals in HSE06, plus any spin–orbit shift from r²SCAN in VASP, lined up by the atoms' potentials in each slab's middle, and followed to the interface along any field there.", "check_against_measurements": {"summary": "The valence offsets were compared with published measurements on 103 pairs, whatever face was measured, and the conduction offsets on 40, many of them derived from measured gaps. They were 0.91 and 0.93 eV off (root mean square). Half of the valence offsets were within 0.38 eV, but 19 missed by over 1 eV, and the worst by 3.9 eV. Sorted afterwards, those with a face that is said to be made neutral by a partly filled plane, or with a warning of a field, did no better than predicting no change, and those with a gap of over 6 eV were about 1.2 eV off. The work and the dipole are unchecked. About a fifth of the library was added after this comparison: most of its magnets, ordered alloys and semimetals, every crystal of over 24 atoms, and those with Pr, Nd or a noble gas.", "properties": {"valence offset": {"bar": "missed, with a mean error in a change of 0.92 eV, against a bar of 0.35 and 1.76 for predicting no change", "least_change_taken_as_resolved": "0.95 eV"}, "conduction offset": {"bar": "missed, with a mean error in a change of 0.70 eV, against a bar of 0.35 and 1.42 for predicting no change", "least_change_taken_as_resolved": "0.95 eV"}}}, "known_limit": "Our DFT code often warns that a k-mesh, which is shifted off Γ, lacks the crystal's symmetry. For 107 bulk crystals with that warning, the HSE06 gaps were within 0.1 eV of VASP's. Its effect on the slabs is untested.", "warnings": ["HSE06 can miss a magnet's gap by over 1 eV. It makes those of iron(III)'s and chromium(III)'s oxides too wide, and those of manganese(II)'s compounds too narrow.", "Nothing tests how far the two crystals would react in time, or whether this interface could be grown. Other faces, endings or oxygen contents can give very different values."], "caution": "Some of these results are doubtful; see the notes after them.", "substrate": {"formula": "GaAs", "space_group": "F-43m", "lattice_lengths_A": [5.65, 5.65, 5.65], "face": "(110)", "cells_in_the_ending": 1, "outer_planes_before_relaxing": "GaAs, GaAs at 2.0 Å", "on_the_relaxed_bare_face": "each element's outermost atom lies at a depth of 0.0 Å for As and 0.7 Å for Ga", "hse06_gap_eV": 1.31, "r2scan_rvv10_gap_without_spin_orbit_coupling_eV": 1.02, "spin_orbit_coupling_included": true, "bare_ionisation_energy_eV": 5.17, "bare_electron_affinity_eV": 3.86}, "film": {"formula": "CoF2", "space_group": "P4_2/mnm", "lattice_lengths_A": [4.632, 4.632, 3.179], "face": "(100)", "cells_in_the_ending": 1, "outer_planes_before_relaxing": "F, Co at 0.9 Å, F at 1.8 Å, F at 2.3 Å", "on_the_relaxed_bare_face": "each element's outermost atom lies at a depth of 0.0 Å for F and 0.9 Å for Co", "space_group_note": "The group is that without the spins. The cell was relaxed in a magnetic order of lower symmetry.", "note": "The lattice lengths are the unstrained crystal's, and the bare levels the strained film's.", "hse06_gap_eV": 4.97, "r2scan_rvv10_gap_without_spin_orbit_coupling_eV": 1.71, "spin_orbit_coupling_included": false, "bare_ionisation_energy_eV": 7.97, "bare_electron_affinity_eV": 3.0}, "fit": "3 cells of CoF₂(100) on 2 of GaAs(110), with [01-1] along [001], in 45.1 Å² and 120 atoms; the film is strained by +2.6% and −0.4% in the plane and −1.5% along its normal", "values": {"valence_offset_eV": -2.74, "conduction_offset_eV": 0.92, "work_of_separation_J_per_m2": 0.8, "shortest_distance_across_A": 1.91, "interface_dipole_eV": 0.06, "alignment": "straddling (type I), with the lower conduction edge in GaAs and the higher valence edge in GaAs"}, "standard_errors": {}, "definitions": {"valence_offset_eV": "The film's valence edge less the substrate's.", "conduction_offset_eV": "The film's conduction edge less the substrate's.", "work_of_separation_J_per_m2": "The energy to part the interface into two relaxed slabs, with the film still strained.", "shortest_distance_across_A": "The shortest distance between an atom of the substrate and one of the film.", "interface_dipole_eV": "How far joining raises the film's levels against the substrate's, from where a common vacuum level puts them."}, "search": ["the learned potential PET-MAD, with D3's dispersion, relaxed 32 placings, and has a work of separation of 0.89 J/m² for this one", "GaAs ends, before relaxing and in one cell of its face, in GaAs, GaAs at 2.0 Å", "CoF₂ ends, before relaxing and in one cell of its face, in F, Co at 0.9 Å, F at 1.8 Å, F at 2.3 Å", "the potential has no spin, and was given Zn in place of Co"], "other_endings": [], "bonding": "shortest distance across 1.91 Å (F–Ga, the film's atom first); contacts within 1.17 times their covalent radii and 0.7 Å of both atoms' shortest: F–Ga 4.4 per nm² at 1.91–1.94 Å, Co–As 4.4 per nm² at 2.42–2.70 Å", "magnetism": ["bulk CoF₂ is antiferromagnetic, with 2.7 µB on Co, which came lowest from 7 collinear starts in VASP's r²SCAN before it was relaxed; longer and non-collinear orders weren't tried, and the real crystal's may differ", "in our DFT code's spheres, which differ from VASP's, its magnetic atoms nearest the interface have 2.4 to 2.5 µB on Co, against 2.6 µB on Co at the bare face; inside the slab they have 2.6 µB on Co", "CoF₂'s cells are counted as magnetic ones, and its slab's moments needn't cancel", "with spins started as in the bulk, the joined cell has 0.0 µB, and its parts 0.0"], "moments_of_the_structures_atoms_bohr_magnetons": [0.0, 0.0, 0.0, 0.0, 0.0, 0.0, 0.0, 0.0, 0.0, 0.0, 0.0, 0.0, 0.0, 0.0, 0.0, 0.0, 0.0, 0.0, 0.0, 0.01, 0.01, 0.01, 0.0, 0.02, 0.0, 0.0, 0.0, 0.0, 0.0, 0.0, 0.0, 0.0, 0.0, 0.0, 0.0, 0.0, 0.0, 0.0, 0.0, 0.0, 0.0, 0.0, 0.0, 0.01, 0.0, 0.01, 0.0, 0.02, -0.09, -2.54, -0.0, 0.01, 2.57, 0.02, -0.02, -2.58, -0.02, 0.02, 2.58, 0.02, -0.02, -2.58, -0.02, 0.02, 2.58, 0.02, -0.02, -2.6, -0.02, 0.03, 2.51, 0.11, -0.09, -2.54, -0.0, 0.01, 2.57, 0.02, -0.02, -2.58, -0.02, 0.02, 2.58, 0.02, -0.02, -2.58, -0.02, 0.02, 2.58, 0.02, -0.02, -2.59, -0.04, 0.04, 2.44, 0.05, -0.09, -2.54, -0.0, 0.01, 2.57, 0.02, -0.02, -2.58, -0.02, 0.02, 2.58, 0.02, -0.02, -2.58, -0.02, 0.02, 2.58, 0.02, -0.02, -2.55, -0.01, 0.01, 2.5, 0.05], "structure": {"cell_A": [[0.0, 5.65, 0.0], [-7.99, 0.0, 0.0], [0.0, 0.0, 56.0]], "symbols": "Ga As Ga As Ga As Ga As Ga As Ga As Ga As Ga As Ga As Ga As Ga As Ga As Ga As Ga As Ga As Ga As Ga As Ga As Ga As Ga As Ga As Ga As Ga As Ga As F Co F F Co F F Co F F Co F F Co F F Co F F Co F F Co F F Co F F Co F F Co F F Co F F Co F F Co F F Co F F Co F F Co F F Co F F Co F F Co F F Co F F Co F F Co F F Co F", "substrate_atoms": 48, "positions_from_the_learned_potential_A": [[-2.0, 2.42, 7.81], [-4.0, 1.23, 7.14], [-4.0, 0.01, 9.3], [-2.0, 4.25, 9.4], [-2.0, 2.81, 11.39], [-4.0, 1.39, 11.36], [-3.99, 0.0, 13.38], [-2.0, 4.24, 13.38], [-2.0, 2.82, 15.37], [-3.99, 1.41, 15.37], [-3.99, 0.0, 17.37], [-2.0, 4.24, 17.37], [-2.0, 2.82, 19.37], [-3.99, 1.41, 19.37], [-3.99, 0.0, 21.37], [-2.0, 4.24, 21.37], [-2.0, 2.82, 23.36], [-3.99, 1.41, 23.36], [-3.97, 5.63, 25.35], [-2.0, 4.2, 25.39], [-1.99, 2.88, 27.5], [-3.97, 1.43, 27.3], [-4.01, 5.46, 29.06], [-1.97, 4.2, 29.57], [-6.0, 2.42, 7.81], [-0.01, 1.23, 7.14], [-0.0, 0.01, 9.3], [-6.0, 4.25, 9.4], [-5.99, 2.81, 11.39], [-0.0, 1.39, 11.36], [-7.99, 0.0, 13.38], [-5.99, 4.24, 13.38], [-5.99, 2.82, 15.37], [0.0, 1.41, 15.37], [0.0, 0.0, 17.37], [-5.99, 4.24, 17.37], [-5.99, 2.82, 19.37], [-7.99, 1.41, 19.37], [-7.99, 0.0, 21.37], [-5.99, 4.24, 21.37], [-5.99, 2.82, 23.36], [0.0, 1.41, 23.36], [-0.02, 5.62, 25.33], [-5.99, 4.22, 25.38], [-6.01, 2.71, 27.35], [-0.03, 1.41, 27.27], [-7.98, 5.5, 29.1], [-5.98, 4.08, 29.33], [-1.99, 4.26, 48.86], [-3.0, 2.86, 47.93], [-1.06, 2.94, 47.04], [-3.76, 3.93, 46.45], [-0.31, 1.87, 45.57], [-2.16, 1.67, 44.67], [-2.16, 4.5, 44.16], [-2.97, 2.81, 43.26], [-1.12, 3.02, 42.37], [-3.78, 3.96, 41.88], [-0.31, 1.87, 40.98], [-2.16, 1.67, 40.08], [-2.16, 4.49, 39.6], [-2.97, 2.81, 38.7], [-1.12, 3.02, 37.8], [-3.78, 3.96, 37.32], [-0.31, 1.87, 36.42], [-2.13, 1.66, 35.46], [-2.2, 4.48, 34.99], [-3.01, 2.85, 34.12], [-1.15, 3.05, 33.17], [-3.84, 3.98, 32.53], [-2.92, 0.01, 31.87], [-2.01, 1.46, 30.91], [-4.65, 2.37, 48.86], [-5.66, 0.98, 47.93], [-3.73, 1.06, 47.04], [-6.42, 2.05, 46.45], [-2.97, 5.64, 45.57], [-4.83, 5.44, 44.67], [-4.83, 2.61, 44.16], [-5.63, 0.93, 43.26], [-3.78, 1.14, 42.37], [-6.45, 2.08, 41.88], [-2.97, 5.64, 40.98], [-4.82, 5.43, 40.08], [-4.82, 2.61, 39.6], [-5.63, 0.93, 38.7], [-3.78, 1.14, 37.8], [-6.45, 2.08, 37.32], [-2.97, 5.64, 36.42], [-4.83, 5.43, 35.46], [-4.85, 2.66, 34.95], [-5.63, 0.96, 34.08], [-3.78, 1.17, 33.25], [-6.5, 2.21, 32.67], [-5.65, 3.73, 31.69], [-4.46, 0.6, 30.74], [-7.31, 0.49, 48.86], [-0.33, 4.74, 47.93], [-6.39, 4.82, 47.04], [-1.1, 0.16, 46.45], [-5.63, 3.76, 45.57], [-7.49, 3.56, 44.67], [-7.49, 0.73, 44.16], [-0.31, 4.7, 43.26], [-6.45, 4.9, 42.37], [-1.12, 0.2, 41.88], [-5.63, 3.76, 40.98], [-7.48, 3.55, 40.08], [-7.48, 0.73, 39.6], [-0.31, 4.7, 38.7], [-6.45, 4.9, 37.8], [-1.12, 0.2, 37.32], [-5.63, 3.76, 36.42], [-7.46, 3.52, 35.47], [-7.46, 0.75, 34.96], [-0.28, 4.68, 34.18], [-6.45, 4.98, 33.03], [-1.12, 0.1, 32.81], [-0.38, 1.77, 31.94], [-7.39, 1.02, 30.46]], "relaxed_positions_A": [[-2.0, 2.42, 7.81], [-4.0, 1.23, 7.14], [-4.0, 0.01, 9.3], [-2.0, 4.25, 9.4], [-2.0, 2.81, 11.39], [-4.0, 1.39, 11.36], [-3.99, 0.0, 13.38], [-2.0, 4.24, 13.38], [-2.0, 2.82, 15.37], [-3.99, 1.41, 15.37], [-3.99, 0.0, 17.37], [-2.0, 4.24, 17.37], [-2.0, 2.82, 19.37], [-3.99, 1.41, 19.37], [-3.99, 0.0, 21.37], [-2.0, 4.24, 21.37], [-2.0, 2.82, 23.36], [-3.99, 1.41, 23.36], [-3.98, 5.63, 25.34], [-2.01, 4.2, 25.41], [-2.01, 2.87, 27.52], [-3.97, 1.43, 27.31], [-4.06, 5.45, 29.08], [-1.99, 4.22, 29.62], [-6.0, 2.42, 7.81], [-0.01, 1.23, 7.14], [-0.0, 0.01, 9.3], [-6.0, 4.25, 9.4], [-5.99, 2.81, 11.39], [-0.0, 1.39, 11.36], [-7.99, 0.0, 13.38], [-5.99, 4.24, 13.38], [-5.99, 2.82, 15.37], [0.0, 1.41, 15.37], [0.0, 0.0, 17.37], [-5.99, 4.24, 17.37], [-5.99, 2.82, 19.37], [-7.99, 1.41, 19.37], [-7.99, 0.0, 21.37], [-5.99, 4.24, 21.37], [-5.99, 2.82, 23.36], [0.0, 1.41, 23.36], [-0.03, 5.62, 25.32], [-6.0, 4.24, 25.38], [-6.01, 2.72, 27.34], [-0.04, 1.41, 27.28], [-7.98, 5.48, 29.09], [-6.02, 4.04, 29.36], [-1.98, 4.27, 48.8], [-2.99, 2.87, 47.87], [-1.06, 2.95, 46.99], [-3.76, 3.94, 46.39], [-0.3, 1.88, 45.52], [-2.16, 1.68, 44.62], [-2.16, 4.51, 44.11], [-2.97, 2.82, 43.21], [-1.12, 3.03, 42.31], [-3.78, 3.97, 41.83], [-0.3, 1.88, 40.93], [-2.15, 1.67, 40.03], [-2.15, 4.5, 39.54], [-2.97, 2.82, 38.65], [-1.12, 3.03, 37.75], [-3.78, 3.97, 37.26], [-0.3, 1.88, 36.37], [-2.15, 1.68, 35.48], [-2.17, 4.47, 34.99], [-2.99, 2.82, 34.06], [-1.13, 3.04, 33.22], [-3.83, 3.97, 32.57], [-2.86, -0.03, 31.75], [-2.02, 1.54, 30.94], [-4.65, 2.38, 48.8], [-5.66, 0.99, 47.87], [-3.72, 1.07, 46.99], [-6.42, 2.06, 46.39], [-2.97, 5.65, 45.52], [-4.83, 5.45, 44.62], [-4.82, 2.62, 44.11], [-5.63, 0.94, 43.21], [-3.78, 1.15, 42.31], [-6.44, 2.09, 41.83], [-2.97, 5.65, 40.93], [-4.82, 5.44, 40.03], [-4.82, 2.62, 39.54], [-5.63, 0.94, 38.65], [-3.78, 1.15, 37.75], [-6.44, 2.09, 37.26], [-2.97, 5.65, 36.37], [-4.83, 5.44, 35.46], [-4.84, 2.64, 34.94], [-5.61, 0.95, 34.03], [-3.74, 1.11, 33.26], [-6.48, 2.22, 32.69], [-5.63, 3.76, 31.73], [-4.5, 0.57, 30.8], [-7.31, 0.5, 48.8], [-0.33, 4.75, 47.87], [-6.39, 4.83, 46.99], [-1.09, 0.17, 46.39], [-5.63, 3.76, 45.52], [-7.49, 3.57, 44.62], [-7.49, 0.74, 44.11], [-0.3, 4.71, 43.21], [-6.44, 4.91, 42.31], [-1.12, 0.2, 41.83], [-5.63, 3.76, 40.93], [-7.48, 3.56, 40.03], [-7.48, 0.73, 39.54], [-0.3, 4.71, 38.65], [-6.44, 4.91, 37.75], [-1.12, 0.2, 37.26], [-5.63, 3.76, 36.37], [-7.46, 3.54, 35.48], [-7.44, 0.73, 34.97], [-0.29, 4.7, 34.13], [-6.46, 4.98, 33.06], [-1.13, 0.17, 32.8], [-0.35, 1.85, 31.88], [-7.39, 1.0, 30.47]], "largest_force_eV_per_A": 0.071}, "notes_on_the_results": {"warnings": ["CoF₂'s d shells can be filled in several ways of nearly equal energy, and no lower one was sought, in the bulk or in a slab. Its gap and the work are less sure for that.", "The joined cell has rearranged, moving an atom of F in CoF₂ by 2.6 Å, and another search could end elsewhere.", "The crystals have begun to react or mix, and the values include that. These atoms have lost at least half of their shortest bonds to their own crystal, and are bonded to the other: 2 F of CoF₂ (from Co to Ga)."]}, "run_times": ["structure search with the learned potential PET-MAD and D3 (120 atoms): 314 s on 16 vCPUs (AMD EPYC).", "r²SCAN+rVV10 potentials and edges of a bulk crystal in our DFT code, 2 runs (2 to 6 atoms): 6 to 9 s each on 16 vCPUs (AMD EPYC, Intel Xeon).", "HSE06 band edges of a bulk crystal in our DFT code, 2 runs (2 to 6 atoms): 8 to 11 s each on 16 vCPUs (AMD EPYC, Intel Xeon).", "r²SCAN+rVV10 relaxation of a slab in our DFT code, 3 runs (48 to 120 atoms): 25 to 1,343 s each on 16 vCPUs (AMD EPYC, Intel Xeon).", "r²SCAN+rVV10 single point of a slab in our DFT code (120 atoms): 291 s on 60 vCPUs (AMD EPYC).", "r²SCAN+rVV10 single point of a slab in our DFT code, 2 runs (48 to 72 atoms): 36 to 183 s each on 16 vCPUs (AMD EPYC)."]}